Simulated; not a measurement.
{"material": "amorphous Sr₄₉Si₃₅La₁₀Y₆ oxynitride with 28% N", "family": "silicate, aluminate and oxynitride glasses", "design": {"Al": 0, "Mg": 0, "Sr": 49, "La": 10, "Y": 6, "Sc": 0, "Ta": 0, "Ti": 0, "nitrogen": 28}, "nominal_atomic_percent": {"Sr": 21.73, "Si": 15.53, "La": 4.44, "Y": 2.66, "O": 40.06, "N": 15.58}, "method": "One small cell of this glass, which a learned potential quenched from the melt. r²SCAN in the DFT code relaxed the atoms without spin, in a cell whose volume the potential had set, and HSE06 was run on the result. A gap lies between a cell's highest filled and lowest empty levels at Γ, so tail and defect states count. The formation energy is from the elements' crystals and O₂ and N₂ molecules, with no correction. The quench is many orders of magnitude faster than any real melt's, and the glass has no hydrogen or pores, so a deposited film may be denser or lighter. This composition may crystallise, unmix or lose nitrogen when it is really melted.", "check_against_measurements": "None of these values has been checked against measurements.", "atoms_in_the_cell": {"La": 4, "N": 12, "O": 32, "Si": 12, "Sr": 17, "Y": 2}, "shows_crystalline_order": false, "formation_energy_ev_per_atom": -2.657, "r2scan_gap_ev": 2.562, "hse06_gap_ev": 3.376, "relaxation": {"converged": true, "steps": 7, "energy_change_ev": -0.155, "largest_force_left_ev_per_angstrom": 0.044}, "structure_from_the_learned_potential": {"cubic_cell_side_angstrom": 10.779, "positions_angstrom": {"La": [[8.297, 1.018, 5.694], [8.414, 6.294, 0.46], [1.241, 6.576, 8.106], [9.9, 9.46, 9.851]], "N": [[8.715, 5.471, 6.61], [10.284, 2.571, 9.827], [6.56, 1.583, 1.585], [9.17, 0.782, 0.831], [4.648, 2.306, 3.508], [0.931, 0.134, 10.521], [8.971, 2.831, 7.335], [4.859, 4.714, 5.042], [7.059, 10.109, 10.745], [5.075, 9.268, 9.011], [10.035, 5.42, 9.128], [7.378, 2.054, 9.703]], "O": [[10.035, 9.072, 3.815], [10.367, 4.7, 0.803], [8.838, 7.627, 8.422], [3.394, 6.29, 6.83], [4.345, 4.425, 9.208], [3.339, 2.787, 0.211], [6.198, 7.552, 0.199], [7.371, 2.48, 4.019], [1.635, 4.339, 9.755], [10.628, 0.518, 5.608], [4.255, 4.843, 2.306], [2.762, 10.627, 6.387], [6.34, 0.081, 3.899], [2.904, 2.326, 8.339], [9.706, 3.646, 4.751], [0.566, 2.253, 1.627], [4.395, 9.277, 0.97], [9.131, 0.47, 8.439], [5.9, 7.001, 6.133], [9.807, 8.252, 1.288], [0.622, 7.78, 6.213], [6.026, 1.42, 6.97], [7.407, 9.805, 6.501], [7.334, 4.93, 1.752], [7.357, 5.503, 9.087], [8.62, 6.996, 3.24], [2.024, 10.472, 3.239], [1.257, 8.248, 9.578], [0.546, 4.254, 6.701], [3.893, 7.332, 4.437], [0.692, 6.948, 2.883], [2.48, 3.791, 3.914]], "Si": [[7.518, 0.976, 0.316], [8.714, 5.975, 8.243], [3.085, 3.423, 9.515], [8.89, 2.076, 8.872], [10.041, 7.723, 2.877], [9.718, 4.08, 6.362], [5.634, 9.107, 10.627], [10.738, 1.366, 0.367], [4.51, 6.302, 5.593], [4.144, 3.928, 3.693], [10.703, 4.225, 10.045], [6.187, 1.619, 3.255]], "Sr": [[7.429, 5.023, 4.352], [3.944, 2.024, 6.084], [0.686, 1.737, 7.581], [3.584, 0.825, 1.671], [0.936, 1.923, 3.938], [8.939, 3.084, 2.166], [5.074, 7.071, 2.296], [2.791, 10.192, 8.853], [1.904, 4.425, 1.572], [5.663, 3.702, 0.522], [8.833, 7.973, 5.928], [1.543, 5.835, 4.902], [1.69, 8.888, 1.347], [5.108, 9.426, 5.614], [8.026, 9.844, 2.378], [5.286, 6.793, 8.6], [6.443, 3.68, 7.721]], "Y": [[1.201, 9.644, 5.091], [6.716, 10.693, 8.384]]}}, "structure_relaxed_by_dft": {"cubic_cell_side_angstrom": 10.779, "positions_angstrom": {"La": [[8.303, 1.028, 5.707], [8.397, 6.286, 0.467], [1.242, 6.566, 8.106], [9.92, 9.436, 9.877]], "N": [[8.777, 5.478, 6.586], [10.292, 2.554, 9.834], [6.592, 1.583, 1.598], [9.175, 0.777, 0.846], [4.632, 2.348, 3.451], [0.956, 0.122, 10.531], [8.965, 2.816, 7.343], [4.858, 4.782, 4.945], [7.049, 10.12, 10.736], [5.097, 9.242, 8.993], [10.037, 5.438, 9.144], [7.388, 2.037, 9.698]], "O": [[10.013, 9.081, 3.824], [10.333, 4.671, 0.805], [8.865, 7.632, 8.392], [3.415, 6.324, 6.805], [4.323, 4.468, 9.247], [3.327, 2.764, 0.194], [6.199, 7.567, 0.233], [7.342, 2.473, 4.038], [1.621, 4.342, 9.787], [10.678, 0.533, 5.619], [4.146, 4.88, 2.255], [2.806, 10.604, 6.407], [6.259, 0.095, 3.886], [2.919, 2.376, 8.315], [9.673, 3.594, 4.756], [0.577, 2.226, 1.63], [4.373, 9.299, 0.94], [9.155, 0.449, 8.453], [5.911, 7.034, 6.092], [9.805, 8.248, 1.303], [0.646, 7.779, 6.227], [6.012, 1.392, 6.959], [7.431, 9.815, 6.461], [7.284, 4.939, 1.779], [7.358, 5.536, 9.037], [8.688, 6.93, 3.272], [2.017, 10.489, 3.242], [1.322, 8.223, 9.588], [0.561, 4.186, 6.682], [3.895, 7.397, 4.428], [0.723, 7.006, 2.91], [2.454, 3.789, 3.911]], "Si": [[7.515, 0.974, 0.311], [8.735, 5.986, 8.223], [3.081, 3.438, 9.519], [8.902, 2.055, 8.879], [10.051, 7.74, 2.886], [9.728, 4.053, 6.363], [5.636, 9.108, 10.616], [10.745, 1.346, 0.368], [4.514, 6.347, 5.563], [4.102, 3.957, 3.65], [10.687, 4.217, 10.04], [6.166, 1.633, 3.246]], "Sr": [[7.439, 5.025, 4.392], [3.946, 1.992, 6.059], [0.712, 1.728, 7.612], [3.534, 0.824, 1.679], [0.895, 1.928, 3.944], [8.909, 3.084, 2.18], [5.067, 7.036, 2.316], [2.819, 10.154, 8.862], [1.844, 4.386, 1.566], [5.614, 3.668, 0.582], [8.873, 7.982, 5.924], [1.528, 5.846, 4.924], [1.694, 8.912, 1.343], [5.107, 9.463, 5.621], [8.007, 9.861, 2.388], [5.3, 6.799, 8.562], [6.448, 3.615, 7.806]], "Y": [[1.237, 9.651, 5.11], [6.74, 10.659, 8.374]]}}, "run_times": ["a learned potential's quench at 7 K/ps in LAMMPS, 4 melts to a run, 4 runs (399 to 401 atoms): 1,867 to 3,711 s each on 4 vCPUs (AMD EPYC).", "a learned potential's quench of 6 small cells in LAMMPS (79 atoms): 177 s on 4 vCPUs (AMD EPYC).", "r²SCAN relaxation, 6 runs (79 to 81 atoms): 59 to 203 s each on 16 vCPUs (Intel Xeon).", "r²SCAN single point, 6 runs (79 to 81 atoms): 9 to 22 s each on 16 vCPUs (Intel Xeon).", "HSE06 single point, 6 runs (79 to 81 atoms): 23 to 62 s each on 16 vCPUs (Intel Xeon)."]}